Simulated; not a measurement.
{"series": "The 180° wall on (010), with the tetragonal pattern reversed and the polar layers in register, which is locally Pbca, moving so that each oxygen stays within its own tetrahedron of cations, in HfO₂, on its own relaxed lattice, with a defect at (0, 0, 0) of the non-polar parent's cell, in a supercell of 168 sites", "what_changes": "the defect", "about": "These values are gathered from the members' own records, and the series may have further members that aren't given here. A pair of members is compared in the methods that have both. The methods disagree on it if two put it in opposite orders, each by more than any stated margin, and it's otherwise too close to tell if one is within that margin. Signs are counted likewise. A percentage is null where the mean size is within the margin. Agreement between methods doesn't show that they're right.", "quantities": [{"quantity": "the defect's binding energy to the wall, in eV", "methods_and_checks": ["Plane-wave PAW DFT at 0 K in the DFT code. The structures are r²SCAN+rVV10's, and the other methods are single points on those, scaled to their own lattices. No measured binding energy was found. In cells of 1.5 to 2.25 times the area, those of 54 cases in wurtzites changed on average by 7% of their mean size (one more took another form), three in PbTiO₃ by 27% and nine in HfO₂ by 23%."], "members": [{"member": "Al in place of Hf, with a charge of −1", "r²SCAN+rVV10": 0.011, "r²SCAN": 0.011, "PBEsol": 0.01, "LDA": 0.01, "HSE06": 0.011}, {"member": "Gd in place of Hf, with a charge of −1", "r²SCAN+rVV10": 0.052, "r²SCAN": 0.054, "PBEsol": 0.048, "LDA": 0.045, "HSE06": 0.053}, {"member": "La in place of Hf, with a charge of −1", "r²SCAN+rVV10": 0.082, "r²SCAN": 0.082, "PBEsol": 0.073, "LDA": 0.072, "HSE06": 0.079}, {"member": "Si in place of Hf, neutral", "r²SCAN+rVV10": 0.01, "r²SCAN": 0.009, "PBEsol": 0.01, "LDA": 0.011, "HSE06": 0.007}, {"member": "Y in place of Hf, with a charge of −1", "r²SCAN+rVV10": 0.042, "r²SCAN": 0.044, "PBEsol": 0.039, "LDA": 0.037, "HSE06": 0.043}, {"member": "Zr in place of Hf, neutral", "r²SCAN+rVV10": 0.001, "r²SCAN": 0.001, "PBEsol": 0.0, "LDA": 0.001, "HSE06": 0.0}], "agreement": {"margin": 0.02, "all methods": {"on_each_member's_sign": {"agree": 3, "disagree": 0, "too_close_to_tell": 3}, "on_each_pair's_order": {"agree": 11, "disagree": 0, "too_close_to_tell": 4}}, "r²SCAN against r²SCAN+rVV10": {"on_each_member's_sign": {"agree": 3, "disagree": 0, "too_close_to_tell": 3}, "on_each_pair's_order": {"agree": 11, "disagree": 0, "too_close_to_tell": 4}, "mean_difference": 0.0005, "mean_absolute_difference_as_percent_of_the_mean_size": 2.5, "mean_absolute_difference_in_changes_between_members_as_percent_of_their_mean_size": 3.7}, "PBEsol against r²SCAN+rVV10": {"on_each_member's_sign": {"agree": 3, "disagree": 0, "too_close_to_tell": 3}, "on_each_pair's_order": {"agree": 11, "disagree": 0, "too_close_to_tell": 4}, "mean_difference": -0.003, "mean_absolute_difference_as_percent_of_the_mean_size": 9.1, "mean_absolute_difference_in_changes_between_members_as_percent_of_their_mean_size": 10.0}, "LDA against r²SCAN+rVV10": {"on_each_member's_sign": {"agree": 3, "disagree": 0, "too_close_to_tell": 3}, "on_each_pair's_order": {"agree": 11, "disagree": 0, "too_close_to_tell": 4}, "mean_difference": -0.00367, "mean_absolute_difference_as_percent_of_the_mean_size": 12.1, "mean_absolute_difference_in_changes_between_members_as_percent_of_their_mean_size": 14.2}, "HSE06 against r²SCAN+rVV10": {"on_each_member's_sign": {"agree": 3, "disagree": 0, "too_close_to_tell": 3}, "on_each_pair's_order": {"agree": 11, "disagree": 0, "too_close_to_tell": 4}, "mean_difference": -0.000833, "mean_absolute_difference_as_percent_of_the_mean_size": 4.5, "mean_absolute_difference_in_changes_between_members_as_percent_of_their_mean_size": 5.9}}}, {"quantity": "the barrier of the step through the defect, as the mean of its two directions, less the clean wall's, in eV", "methods_and_checks": ["Plane-wave PAW DFT at 0 K in the DFT code. The structures are r²SCAN+rVV10's, and the other methods are single points on those, scaled to their own lattices. These barriers are for a periodic cell, and none has been checked against a measurement. In AlN eight defects' effects on one changed by 100% of their mean size, on average, in a cell of twice the area."], "members": [{"member": "Al in place of Hf, with a charge of −1", "r²SCAN+rVV10": -0.207, "r²SCAN": -0.284, "PBEsol": -0.21, "LDA": -0.141, "HSE06": -0.28}, {"member": "Gd in place of Hf, with a charge of −1", "r²SCAN+rVV10": -0.117, "r²SCAN": -0.112, "PBEsol": -0.123, "LDA": -0.163, "HSE06": -0.129}, {"member": "La in place of Hf, with a charge of −1", "r²SCAN+rVV10": -0.106, "r²SCAN": -0.103, "PBEsol": -0.143, "LDA": -0.185, "HSE06": -0.133}, {"member": "Si in place of Hf, neutral", "r²SCAN+rVV10": -0.47, "r²SCAN": -0.549, "PBEsol": -0.487, "LDA": -0.405, "HSE06": -0.549}, {"member": "Y in place of Hf, with a charge of −1", "r²SCAN+rVV10": -0.125, "r²SCAN": -0.122, "PBEsol": -0.124, "LDA": -0.158, "HSE06": -0.133}, {"member": "Zr in place of Hf, neutral", "r²SCAN+rVV10": -0.01, "r²SCAN": -0.02, "PBEsol": -0.021, "LDA": -0.003, "HSE06": -0.023}], "agreement": {"margin": 0.02, "all methods": {"on_each_member's_sign": {"agree": 5, "disagree": 0, "too_close_to_tell": 1}, "on_each_pair's_order": {"agree": 9, "disagree": 2, "too_close_to_tell": 4}}, "r²SCAN against r²SCAN+rVV10": {"on_each_member's_sign": {"agree": 5, "disagree": 0, "too_close_to_tell": 1}, "on_each_pair's_order": {"agree": 12, "disagree": 0, "too_close_to_tell": 3}, "mean_difference": -0.0258, "mean_absolute_difference_as_percent_of_the_mean_size": 17.1, "mean_absolute_difference_in_changes_between_members_as_percent_of_their_mean_size": 25.8}, "PBEsol against r²SCAN+rVV10": {"on_each_member's_sign": {"agree": 5, "disagree": 0, "too_close_to_tell": 1}, "on_each_pair's_order": {"agree": 12, "disagree": 0, "too_close_to_tell": 3}, "mean_difference": -0.0122, "mean_absolute_difference_as_percent_of_the_mean_size": 7.2, "mean_absolute_difference_in_changes_between_members_as_percent_of_their_mean_size": 9.1}, "LDA against r²SCAN+rVV10": {"on_each_member's_sign": {"agree": 5, "disagree": 0, "too_close_to_tell": 1}, "on_each_pair's_order": {"agree": 9, "disagree": 2, "too_close_to_tell": 4}, "mean_difference": -0.00333, "mean_absolute_difference_as_percent_of_the_mean_size": 28.6, "mean_absolute_difference_in_changes_between_members_as_percent_of_their_mean_size": 42.1}, "HSE06 against r²SCAN+rVV10": {"on_each_member's_sign": {"agree": 5, "disagree": 0, "too_close_to_tell": 1}, "on_each_pair's_order": {"agree": 12, "disagree": 0, "too_close_to_tell": 3}, "mean_difference": -0.0353, "mean_absolute_difference_as_percent_of_the_mean_size": 20.5, "mean_absolute_difference_in_changes_between_members_as_percent_of_their_mean_size": 21.1}}}, {"quantity": "the highest climb to pass the defect, in the harder direction, less the clean wall's barrier, in eV", "methods_and_checks": ["Plane-wave PAW DFT at 0 K in the DFT code. The structures are r²SCAN+rVV10's, and the other methods are single points on those, scaled to their own lattices. These barriers are for a periodic cell, and none has been checked against a measurement. In AlN eight defects' effects on one changed by 100% of their mean size, on average, in a cell of twice the area."], "members": [{"member": "Al in place of Hf, with a charge of −1", "r²SCAN+rVV10": 0.011, "r²SCAN": 0.012, "PBEsol": 0.01, "LDA": 0.01, "HSE06": 0.011}, {"member": "Gd in place of Hf, with a charge of −1", "r²SCAN+rVV10": 0.246, "r²SCAN": 0.234, "PBEsol": 0.22, "LDA": 0.235, "HSE06": 0.231}, {"member": "La in place of Hf, with a charge of −1", "r²SCAN+rVV10": 0.288, "r²SCAN": 0.271, "PBEsol": 0.253, "LDA": 0.275, "HSE06": 0.263}, {"member": "Si in place of Hf, neutral", "r²SCAN+rVV10": 0.01, "r²SCAN": 0.009, "PBEsol": 0.01, "LDA": 0.011, "HSE06": 0.008}, {"member": "Y in place of Hf, with a charge of −1", "r²SCAN+rVV10": 0.231, "r²SCAN": 0.222, "PBEsol": 0.208, "LDA": 0.222, "HSE06": 0.218}, {"member": "Zr in place of Hf, neutral", "r²SCAN+rVV10": 0.002, "r²SCAN": 0.002, "PBEsol": 0.001, "LDA": 0.001, "HSE06": 0.0}], "agreement": {"margin": 0.02, "all methods": {"on_each_member's_sign": {"agree": 3, "disagree": 0, "too_close_to_tell": 3}, "on_each_pair's_order": {"agree": 11, "disagree": 0, "too_close_to_tell": 4}}, "r²SCAN against r²SCAN+rVV10": {"on_each_member's_sign": {"agree": 3, "disagree": 0, "too_close_to_tell": 3}, "on_each_pair's_order": {"agree": 11, "disagree": 0, "too_close_to_tell": 4}, "mean_difference": -0.00633, "mean_absolute_difference_as_percent_of_the_mean_size": 5.1, "mean_absolute_difference_in_changes_between_members_as_percent_of_their_mean_size": 5.7}, "PBEsol against r²SCAN+rVV10": {"on_each_member's_sign": {"agree": 3, "disagree": 0, "too_close_to_tell": 3}, "on_each_pair's_order": {"agree": 11, "disagree": 0, "too_close_to_tell": 4}, "mean_difference": -0.0143, "mean_absolute_difference_as_percent_of_the_mean_size": 10.9, "mean_absolute_difference_in_changes_between_members_as_percent_of_their_mean_size": 11.5}, "LDA against r²SCAN+rVV10": {"on_each_member's_sign": {"agree": 3, "disagree": 0, "too_close_to_tell": 3}, "on_each_pair's_order": {"agree": 11, "disagree": 0, "too_close_to_tell": 4}, "mean_difference": -0.00567, "mean_absolute_difference_as_percent_of_the_mean_size": 4.6, "mean_absolute_difference_in_changes_between_members_as_percent_of_their_mean_size": 4.6}, "HSE06 against r²SCAN+rVV10": {"on_each_member's_sign": {"agree": 3, "disagree": 0, "too_close_to_tell": 3}, "on_each_pair's_order": {"agree": 11, "disagree": 0, "too_close_to_tell": 4}, "mean_difference": -0.0095, "mean_absolute_difference_as_percent_of_the_mean_size": 7.2, "mean_absolute_difference_in_changes_between_members_as_percent_of_their_mean_size": 7.4}}}]}